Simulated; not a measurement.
{"formula": "Y2Rh3Ir3B4", "space_group": "P2/m", "property": "Bader charges", "method": {"name": "r²SCAN, with Bader's analysis of the density", "program": "our DFT code", "known_error": "In our tests on over 100 crystals, our DFT code's and VASP's mean charges of an element differed by 0.01 e in the median, and by about 0.3 e at most, in perchlorates, where our DFT code's match a calculation with all the electrons."}, "notes": ["A Bader charge is not an oxidation state: in a salt it's usually smaller, and in an alloy it also counts how the atoms share the space.", "Our own script averages the atoms' charges, and gives any maximum of the density on a bond between two like atoms of a non-metal or metalloid to those atoms.", "Electrons between the atoms, as in an electride, count as an atom's unless the density has a maximum there.", "The values leave out spin–orbit coupling."], "structure": {"cell": {"a": 5.406, "b": 3.126, "c": 9.391, "beta": 90.09}, "sites": [["Y", "2m", 0.2494, 0, 0.2501], ["Rh", "1b", 0, 0.5, 0], ["Rh", "1e", 0.5, 0.5, 0], ["Rh", "1f", 0, 0.5, 0.5], ["Ir", "1h", 0.5, 0.5, 0.5], ["Ir", "2n", 0.2494, 0.5, 0.7506], ["B", "2m", 0.2505, 0, 0.5837], ["B", "2m", 0.2499, 0, 0.9158]], "relaxed_in": "r²SCAN", "starting_structure": "a guess, made by putting other elements into another crystal's structure, and relaxing or resizing it with learned potentials"}, "values": {"mean_charges_e": {"Y": 1.78, "Rh": -0.44, "Ir": -0.71, "B": -0.03}, "mean_basin_volumes_Å3": {"Y": 13.8, "Rh": 15.9, "Ir": 17.8, "B": 7.5}}, "ground_state": {"method": "r²SCAN", "program": "our DFT code", "energy_above_hull_meV_per_atom": 22, "magnetic_order": "none"}, "run_times": {"this_property": ["Our DFT code, r²SCAN single point with Bader charges (12 atoms, 540 k-points): 17 s on 16 vCPUs (AMD EPYC)."]}}